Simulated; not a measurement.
{"formula": "CeCu6O8Br", "space_group": "Fm-3m", "property": "orbital make-up of the electronic states", "method": {"name": "r²SCAN, with Löwdin's projections of the states", "program": "our DFT code", "known_error": "In our tests on 61 crystals, our DFT code and VASP agreed within 0.05 eV on a centre and 1 point on a share nine times in ten, but another choice of orbitals often changes a share by 10 to 60% of itself, and typically moves a centre by 0.1 eV, or by 0.3 for an early metal's d and 0.7 for a metal's p."}, "notes": ["Our DFT code projects the states on free atoms' orbitals, made orthogonal by Löwdin's method, and our own script averages over energy, so counts and shares are approximate.", "A shell's centre is the mean energy of the middle 80% of its filled states, over all its element's atoms, and its marks are the means around their 10% and 90% points. Its count includes its share of the bonds, so a formally empty shell has one too.", "What a shell has below the lowest energy that is counted, as in the 2s bands of N, O and F, is left out, so its count can be short.", "Energies are from the Fermi level, and states are counted down to −12 eV. A shell may have gaps between its marks, so its centre is a mean and needn't be a level. Weight in a distant band can pull a mark far out, and the centre too.", "Densities of states are of both spins, and are converged to about 5%, except beside narrow peaks and in dips. Those at the Fermi level are averaged over about 0.1 eV, so beside a steep edge they take in its tail.", "The rest of the states lies in shells that aren't named, such as most elements' outer s, or in no orbital, as between the atoms. Most metals' empty p shells aren't projected on, so their neighbours' counts and shares take in part of that weight.", "The d shell of Ce is wide enough to take in part of the neighbours' states, so its weight in the filled states and at the Fermi level can be too high.", "These states are calculated without spin–orbit coupling, which would split Br 4p and Ce 4f.", "The remaining notes are on the crystal's structure and ground state.", "r²SCAN leaves the 4f electron of trivalent Ce at the Fermi level, which can make an insulator a metal. A partly filled 4f shell has several states in r²SCAN, and a calculation can end in one that is up to 0.1 eV per atom above the lowest.", "Without a U, r²SCAN can turn an insulating oxide or halide with moments into a metal.", "r²SCAN can give a metal moments that are too large, or that the real one lacks, and can choose the wrong order."], "values": {"filled_shells": {"Ce 5d": {"electrons_per_atom": 1.3, "centre_eV": -4.92, "lower_mark_eV": -6.7, "upper_mark_eV": -2.0}, "Ce 4f": {"electrons_per_atom": 0.9, "centre_eV": -2.29, "lower_mark_eV": -5.1, "upper_mark_eV": -1.0}, "Cu 3d": {"electrons_per_atom": 9.2, "centre_eV": -2.85, "lower_mark_eV": -5.4, "upper_mark_eV": -1.4}, "O 2p": {"electrons_per_atom": 5.0, "centre_eV": -4.13, "lower_mark_eV": -6.4, "upper_mark_eV": -1.3}, "Br 4p": {"electrons_per_atom": 5.7, "centre_eV": -2.34, "lower_mark_eV": -3.8, "upper_mark_eV": -1.1}}, "states_at_the_fermi_level_per_eV_per_atom": 0.091, "mean_states_per_eV_per_atom_in_ranges_from_the_fermi_level": {"−1.5 to 0 eV": 0.59, "−0.3 to 0 eV": 0.18, "0 to 0.3 eV": 0.1, "0 to 1.5 eV": 0.53}, "shares_at_the_fermi_level_percent": {"O 2p": 50, "Cu 3d": 43, "Ce 4f": 1, "Br 4p": 1, "the rest": 5}, "states_at_the_fermi_level_per_eV_per_atom_of_its_element": {"Ce 5d": 0.007, "Ce 4f": 0.014, "Cu 3d": 0.1, "O 2p": 0.091, "Br 4p": 0.008}}, "structure": {"cell": {"a": 9.283}, "sites": [["Ce", "4a", 0, 0, 0], ["Cu", "24d", 0, 0.25, 0.25], ["O", "32f", 0.1448, 0.1448, 0.1448], ["Br", "4b", 0.5, 0.5, 0.5]], "relaxed_in": "r²SCAN", "starting_structure": "a guess, made by putting other elements into another crystal's structure, and relaxing or resizing it with learned potentials"}, "ground_state": {"method": "r²SCAN", "program": "our DFT code", "energy_above_hull_meV_per_atom": 0, "magnetic_order": "ferrimagnetic"}, "notes_on_the_results": {"notes": ["Within 1.5 eV of the Fermi level the density of states, per eV and atom and averaged over about 0.1 eV, is highest (3.80) at the upper end of that range. Within 1.5 eV of the Fermi level it is lowest (0.085) at +0.05 eV."]}, "run_times": {"this_property": ["Our DFT code, r²SCAN single point with density of states (16 atoms, 8×8×8 k-mesh, 14×14×14 k-mesh for the density of states, spin-polarised): 2.2 min on 16 vCPUs (Intel Xeon)."]}}